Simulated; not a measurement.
{"property": "local vibrational modes of a defect", "host": "monoclinic HfO₂", "formula": "HfO2", "defect": "S on a site of O paired with Si on a site of Hf", "symbol": "S_O–Si_Hf", "charge": "0", "space_group_of_the_host": "P2_1/c", "series": ["Local modes of Si on a site of Hf paired with another defect, in monoclinic HfO₂", "Local modes of S_O–Si_Hf in monoclinic HfO₂, by charge", "Local modes of S_O–Si_Hf(0) across hosts"], "method": "Every value is calculated by DFT, and not measured, in the plane-wave PAW program VASP 6.6.1, and is in the meta-GGA r²SCAN unless it's under another method's name. The cell has 96 sites, on the lattice of r²SCAN in our DFT code, with one mean-value k-point, a cutoff of 500 eV and the PAW files Hf_sv_GW, O_GW_new, S_GW and Si. Each run began with a rough one in PBEsol. The form and spin that it starts from were the lowest at this charge in HSE06, in a search of many sites, shapes and spins in our DFT code, on an earlier build, in which this charge is stable for some Fermi levels. That leaves out states whose carrier spreads into the host's bands. Such a search misses a lower form in about 4% of cases. r²SCAN relaxed that start, and moved the light atom (Si#1) by ±0.02 Å along three axes. The other force constants began as the perfect supercell's in r²SCAN, with guessed springs for new bonds. Those that a local mode needs were then calculated, by further moves along it, until at least 95% of it lay along calculated moves. That analysis is by our own code. To compare methods, the screened hybrid HSE06 and the GGAs PBEsol and RPBE were each set to relax the defect in that cell, and to move it there along the highest of those modes, up to three (only the highest of a degenerate set), allowing for a small change in their shape. All keep that one lattice. Each method's own would change its values. There is no dispersion term, spin–orbit coupling, temperature or zero-point expansion of the lattice.", "lab_check": "For modes of heavier atoms, r²SCAN passed a check against 45 measured lines in semiconductors, with none in an oxide. It found no mode for one. Its harmonic values of the rest were 2.0% off on average and 9% at worst, and its changes between defects in one host were 8% off, with the right sign in 269 of the 270 that were over 3%. HSE06 was about 2% off, and PBEsol and RPBE 3 to 4% too low. Over both H and heavier atoms, 45 isotope shifts were 4.6% off. Most of the measured lines were read in abstracts, reviews and tables, and no mode in a gap of the host's bands was among them.", "known_error": "In 95 defects in oxides, nitrides and other crystals with wide gaps, a cell of about twice this size changed local modes by 0.5% on average and 2.6% at most, but for one that relaxed otherwise. A 2×2×2 k-mesh changed those of about 120 defects by 0.2% on average and 3% at most. Harder PAW files at 950 eV changed 115 defects' modes by 0.5% on average and 7% at most. Moving every atom changed three defects' by at most 0.2%. A mode near a band's edge can count as local in one cell and not in another, and one can be missed if it's weakly localised, above all in a gap, or if it lies mostly on a displaced neighbour. Under 1,000 cm⁻¹ HSE06's values, which come from its forces, are now and then rough. ", "definitions": "A local mode here lies outside the perfect crystal's phonon bands (over 1% above their top, or in a gap and 2.5% clear of them), and has at least 30% of its kinetic energy on the light atoms and their neighbours. The defect's other atoms may have modes of their own, which are given apart, and only where they were calculated and lie over 2% above the bands. The point group is that of the atoms within about 3 Å of the defect, to 0.05 Å. Modes that it makes degenerate are given as one, at their mean, since the cell's shape and its k-points can split them, and can lower the point group too. Wavenumbers are harmonic unless they're called anharmonic, and are for each element's commonest isotope. Whether a mode shows in infrared absorption or Raman scattering isn't calculated. A light atom's force constants and own wavenumbers are with every other atom held, along its three principal axes, and aren't lines of a spectrum. Its quartiles are those of the wavenumbers among which its kinetic energy along that axis is shared once all atoms move. Inside the host's bands these are rough, since they rest mostly on the perfect crystal's force constants, and are no sharp lines. A small v is a vacancy.", "notes": ["In its shape's description a list of an atom's neighbours stops at twelve, so more can lie within its range of lengths."], "structure_in_r²SCAN": {"shape": "One S lies 0.47 Å from a 4-fold site of O, with 1 Si at 2.20 Å, 3 Hf at 2.50 to 2.61 Å and 8 O at 2.67 to 3.03 Å. One Si lies 0.57 Å from a 7-fold site of Hf, with 4 O at 1.67 to 1.85 Å and 1 S at 2.20 Å. Those two atoms are 2.20 Å apart.", "point_group": "C1", "atoms_Å": {"Si#1": "0.000 0.000 0.000", "O#2": "0.660 1.208 -0.941", "O#3": "0.427 0.410 1.589", "O#4": "1.305 -1.195 0.046", "O#5": "-1.620 0.749 0.485", "S#6": "-0.864 -1.356 -1.495"}, "largest_force_left_eV/Å": 0.009}, "electrons_in_r²SCAN": {"net_spin_μB": 0, "least_gap_within_one_spin_at_the_k_point_eV": 4.17, "energies_of_other_net_spins_above_it_unrelaxed_eV": {"2 μB": 4.31}}, "top_of_the_host's_phonon_bands_in_r²SCAN": "820 cm⁻¹, from the force constants of a perfect cell of 144 sites. Those lack the long-range field of the longest longitudinal optical waves, which may lie higher, or in a gap. Without that field a gap among the optical bands can also close, and a mode in it then isn't listed.", "local_modes": [{"r²SCAN_wavenumber_cm⁻¹": 851, "degeneracy": 1, "lies": "4% above the host's phonon bands, but so near them that the longest longitudinal optical waves, which the cell lacks, may reach it", "motion": "It mainly stretches O#2–Si#1.", "shares_of_its_kinetic_energy": {"O#2": 0.63, "Si#1": 0.21}, "moves_for_a_longest_of_1": {"Si#1": "-0.15 -0.30 0.29", "O#2": "0.41 0.72 -0.55", "O#4": "0.06 -0.06 -0.03", "O#5": "-0.05 0.05 -0.01"}, "changes_of_bonds_with_those_moves": {"Si#1–O#2": 1.44, "Si#1–O#3": -0.16}, "isotopes_in_r²SCAN": [{"change": "³⁰Si in place of ²⁸Si at Si#1", "wavenumber_cm⁻¹": 845, "shift_cm⁻¹": -5.9}, {"change": "¹⁸O in place of ¹⁶O at O#2", "no_value": "It then mixes with other modes, or no longer counts as local."}], "by_method_cm⁻¹": {"r²SCAN": 851, "HSE06": 859, "PBEsol": 822, "RPBE": 819}, "methods'_range_as_%_of_their_mean": 4.8}], "light_atoms_in_r²SCAN": [{"atom": "Si#1", "neighbours_Å": {"O#2": 1.667, "O#3": 1.696, "O#4": 1.77, "O#5": 1.849, "S#6": 2.195}, "principal_axes": [{"axis": "0.12 -0.11 0.99", "force_constant_eV/Å²": 35.9, "own_wavenumber_cm⁻¹": 591, "quartiles_cm⁻¹": [340, 530, 770]}, {"axis": "0.41 0.91 0.05", "force_constant_eV/Å²": 29.4, "own_wavenumber_cm⁻¹": 535, "quartiles_cm⁻¹": [350, 490, 620]}, {"axis": "0.91 -0.40 -0.15", "force_constant_eV/Å²": 19.7, "own_wavenumber_cm⁻¹": 438, "quartiles_cm⁻¹": [360, 420, 480]}]}], "bonds_by_method_Å": {"mean from Si#1 to O#2 and O#3": {"r²SCAN": 1.681, "HSE06": 1.679, "PBEsol": 1.693, "RPBE": 1.696}}, "host_crystal": {"primitive_cell_Å": ["5.1136 0.0000 -0.0068", "0.0000 5.1816 0.0000", "-0.8647 0.0000 5.2237"], "supercell_matrices": {"96 sites": [[0, 0, -2], [2, 0, 1], [-1, -2, 0]]}}, "run_times": ["r²SCAN relaxation, force constants and local modes, in VASP, in the small cell (96 atoms): 5,136 s on 16 vCPUs (AMD EPYC).", "HSE06 relaxation and displacements, in VASP, in the small cell (96 atoms): 5,368 s on 32 vCPUs (AMD EPYC).", "PBEsol relaxation and displacements, in VASP, in the small cell (96 atoms): 1,293 s on 16 vCPUs (Intel Xeon).", "RPBE relaxation and displacements, in VASP, in the small cell (96 atoms): 947 s on 16 vCPUs (AMD EPYC).", "r²SCAN single point at another spin, in VASP, in the small cell (96 atoms): 214 s on 32 vCPUs (AMD EPYC)."]}